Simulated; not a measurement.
{"formula": "SrTaF6", "space_group": "R-3m", "property": "magnetic ground state among collinear orders", "method": {"name": "r²SCAN", "program": "dft", "known_error": "On insulators without a U in our tests, it told rightly whether a magnet has a net moment or is an antiferromagnet in 124 of 135, missed measured ordered moments by 0.4 μB on average, and gave an order to 9 of 22 that really have none. Its competing phases and elements may have used one too. Put on one zero, their energies agreed within 0.13 meV per atom in nine of ten, but about one magnetic run in fifty ended in another state."}, "notes": ["The moments are spins alone, and a site's is that within a sphere whose radius is about 0.4 of its atom's shortest bond. That holds only a third to three quarters of a 4d or 5d ion's spin.", "The values with spin–orbit coupling rest on a further run, with no atom moved and the spins started along c. All the others leave it out.", "With spin–orbit coupling a gap in r²SCAN is usually too narrow, so it needn't be nearer the real one than the gap without.", "The magnetic orders were compared without spin–orbit coupling, which is strong on Ta, and can change which is lowest."], "caution": "Some of these results are doubtful; see the notes after them.", "values": {"magnetic_order": "antiferromagnetic", "kind_of_order_is_decided_in_this_method": false, "net_moment_μB_per_formula_unit": 0.0, "site_moments_μB": {"Ta": [0.39, -0.39]}, "with_spin_orbit": {"sizes_of_spin_moments_μB": {"Ta": 0.38}}, "without_it_on_the_same_k_points": {"sizes_of_spin_moments_μB": {"Ta": 0.4}}, "list_of_orders_from_another_structure_or_filling": [{"order": "the ground state's order (spins opposed in 1/3 of the Ta–Ta pairs at 6.01 Å)", "energy_meV_per_magnetic_atom": -0.3}, {"order": "spins opposed in 2/3 of the Ta–Ta pairs at 6.01 Å", "energy_meV_per_magnetic_atom": -0.3}, {"order": "spins opposed in all of the Ta–Ta pairs at 6.01 Å", "energy_meV_per_magnetic_atom": -0.2}, {"order": "parallel spins", "energy_meV_per_magnetic_atom": 0}]}, "structure": {"cell": {"a": 6.412, "c": 14.195}, "sites": [["Sr", "3a", 0, 0, 0], ["Ta", "3b", 0, 0, 0.5], ["F", "18h", 0.1536, 0.8464, 0.5711]], "relaxed_in": "r²SCAN", "starting_structure": "a guess, made by putting other elements into a known structure and scaling its cell"}, "ground_state": {"method": "r²SCAN", "program": "dft", "energy_above_hull_meV_per_atom": 143}, "notes_on_the_results": {"notes": ["By their coarse meshes of k-points, the list's energies can be several meV off.", "The runs in the list of orders had another structure, spin state or filling of the orbitals than the ground state, so their energies don't measure the coupling of its spins.", "The lowest orders that were compared lie within 1 meV per magnetic atom of each other, so in this method the crystal would order only below about 10 K, if at all, unless other pairs of spins couple more strongly.", "The crystal's relaxation began in space group Fm-3m with 8 atoms in the primitive cell, and didn't keep that symmetry.", "The magnetic order is undecided, since the lowest states are too close to rank with confidence. One of them has a net moment of 1.0 μB per formula unit, and the values are for another. Spins are opposed in 1/3 of the Ta–Ta pairs at 6.01 Å and in 2/3 at 6.41 Å. The spins form alternating (0 1 −1) layers, 5.2 Å apart. In the usual cubic axes of the undistorted crystal, they are (111) layers. With its spins parallel, the net moment is 1.00 μB per formula unit, which counts the spin outside the spheres too.", "This is the lowest state found from 12 collinear starts. The list's distances and energies, per Ta, are from rougher runs with fewer k-points, on one structure close to the final one. With the two compared states relaxed and with the full k-points, this state lies 0.3 meV per Ta below parallel spins. The gap depends on the order: in r²SCAN and on the same k-points, another state, with a net moment of 1.0 μB per formula unit, has a gap that is 0.08 eV narrower.", "The starting structure's symmetry leaves electrons in a partly filled degenerate level, so strains that split it were tried too, and led to this state.", "Parallel spins gain 319 meV per Ta on leaving the crystal's symmetry, under which the electrons share a degenerate level's orbitals equally. That comes from filling some of those orbitals rather than others, together with the distortion, and mostly from the filling if the atoms hardly move. The comparison of the orders allows for it.", "Without a U, the gap in r²SCAN of a compound with moments on an open d shell can be several times too narrow."]}}